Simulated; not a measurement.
{"material": "Fm-3m Al(100) on P2₁/c ZrO₂(111)", "family": "metals on semiconductors and insulators", "design": {"substrate": "ZrO2", "film": "Al", "fit": 1}, "method": "One abrupt interface between two stoichiometric slabs in vacuum, at 0 K, with the film strained to the substrate. Indices are on the axes of each space group's standard setting. Each crystal was relaxed beforehand in r²SCAN+rVV10 in VASP. The learned potential PET-MAD ranked its faces and endings, and with D3 chose the arrangement, and but for magnetic metals and some other magnets set the film's thinning and inner displacements and each slab's far face, which DFT holds as they are. r²SCAN+rVV10 in our DFT code (PAW, 480 eV, dipole correction) relaxed up to 6 Å on each side of the interface, and the same atoms of each slab alone, for up to three pairs of endings. The values are those of the pair with the highest work of separation less the cost of its two cuts, which is the potential's less what the bare slabs gain in DFT. Band edges are those of the unstrained bulk crystals in HSE06, plus any spin–orbit shift from r²SCAN in VASP, lined up by the atoms' potentials in each slab's middle, and followed to the interface along any field there.", "check_against_measurements": {"summary": "The barriers were compared with published measurements on 249 pairs, whatever face was measured and with a pair's two barriers related by its measured gap, and were 0.45 eV off for electrons and 0.53 for holes (root mean square), with the largest misses on wide gaps. Their differences between two substrates under one metal beat predicting none, though for electrons only narrowly without the gaps of over 5 eV, but those between two metals on one substrate didn't: they were 0.44 eV off against 0.38, though 70% of those measured at 0.2 eV or more had the right sign. The works were compared with those of 62 pairs, mostly from liquid drops on ceramics or glass and then raised by 28% (the median by which the solid metals' calculated surface energies exceed their liquids' measured surface tensions), and were 0.76 J/m² too high on average, most of all on nitrides, SiC and diamond, and their differences were worse than predicting none (1.04 against 0.54 J/m²). The dipole is unchecked. Where two metals' barriers were calculated to differ by 0.65 eV or more, the measured difference was typically a third of that, so a ranking of metals is the calculation's, and may not hold in real contacts. The 25 electron barriers that were calculated at 0.6 eV or less, with 1.5 eV or more for holes, were 0.5 eV too low on average. About a fifth of the library was added after this comparison: most of its magnets, ordered alloys and semimetals, every crystal of over 24 atoms, and those with Pr, Nd or a noble gas. Eleven electron barriers with those metals, seven of them Cr's, were then 0.77 eV off, or 0.43 without Cr on BN, which was 2.2 eV too low. Three more were stopped unfinished.", "properties": {"electron barrier": {"bar": "missed, with an error in a change of substrate of 0.63 eV, against a bar of 0.40 and 1.31 for predicting no change", "least_change_taken_as_resolved": "0.65 eV"}, "hole barrier": {"bar": "missed, with an error in a change of substrate of 0.80 eV, against a bar of 0.40 and 1.71 for predicting no change", "least_change_taken_as_resolved": "0.8 eV"}}, "failed": {"a barrier's change between two metals on one substrate": "an error of 0.44 eV, against a bar of 0.40 and 0.38 for predicting no change", "work of separation": "an error in a change of 1.04 J/m², against a bar of 0.45 and 0.54 for predicting no change"}}, "warnings": ["Nothing tests how far the two crystals would react in time, or whether this interface could be grown. Other faces, endings or oxygen contents can give very different values."], "caution": "Some of these results are doubtful; see the notes after them.", "substrate": {"formula": "ZrO2", "space_group": "P2_1/c", "lattice_lengths_A": [5.141, 5.22, 5.318], "face": "(111)", "cells_in_the_ending": 1, "outer_planes_before_relaxing": "O₂, O₂ at 0.6 Å, Zr₃ at 1.1 Å, Zr at 1.4 Å", "on_the_relaxed_bare_face": "each element's outermost atom lies at a depth of 0.0 Å for O and 0.9 Å for Zr", "hse06_gap_eV": 5.2, "r2scan_rvv10_gap_without_spin_orbit_coupling_eV": 4.13, "spin_orbit_coupling_included": true, "bare_ionisation_energy_eV": 7.91, "bare_electron_affinity_eV": 2.71}, "film": {"formula": "Al", "space_group": "Fm-3m", "lattice_lengths_A": [3.978, 3.978, 3.978], "face": "(100)", "cells_in_the_ending": 1, "outer_planes_before_relaxing": "Al, Al at 2.0 Å", "note": "The lattice lengths are the unstrained crystal's, and the bare levels the strained film's.", "bare_work_function_eV": 4.46}, "fit": "12 cells of Al(100) on 2 of ZrO₂(111), with [010] along [10-1], in 99.2 Å² and 240 atoms; the film is strained by +4.5% and +0.0% in the plane and −2.1% along its normal", "values": {"electron_barrier_eV": 0.76, "hole_barrier_eV": 4.44, "work_of_separation_J_per_m2": 1.05, "shortest_distance_across_A": 1.81, "interface_dipole_eV": 0.99}, "standard_errors": {}, "definitions": {"electron_barrier_eV": "The substrate's conduction edge less the Fermi level.", "hole_barrier_eV": "The Fermi level less the substrate's valence edge.", "work_of_separation_J_per_m2": "The energy to part the interface into two relaxed slabs, with the film still strained.", "shortest_distance_across_A": "The shortest distance between an atom of the substrate and one of the film.", "interface_dipole_eV": "How far joining raises the film's levels against the substrate's, from where a common vacuum level puts them."}, "search": ["the learned potential PET-MAD, with D3's dispersion, relaxed 32 placings, and has a work of separation of 1.22 J/m² for this one", "ZrO₂ ends, before relaxing and in one cell of its face, in O₂, O₂ at 0.6 Å, Zr₃ at 1.1 Å, Zr at 1.4 Å"], "other_endings": [], "bonding": "shortest distance across 1.81 Å (Al–O, the film's atom first); contacts within 1.17 times their covalent radii and 0.7 Å of both atoms' shortest: Al–O 8.1 per nm² at 1.81–2.07 Å, Al–Zr 4.0 per nm² at 2.99–3.23 Å", "structure": {"cell_A": [[4.211, 6.769, 0.0], [-10.443, 6.769, 0.0], [0.0, 0.0, 44.8]], "symbols": "O O O O Zr Zr Zr Zr O O O O O O O O Zr Zr Zr Zr O O O O O O O O Zr Zr Zr Zr O O O O O O O O Zr Zr Zr Zr O O O O O O O O Zr Zr Zr Zr O O O O O O O O Zr Zr Zr Zr O O O O O O O O Zr Zr Zr Zr O O O O O O O O Zr Zr Zr Zr O O O O O O O O Zr Zr Zr Zr O O O O O O O O Zr Zr Zr Zr O O O O O O O O Zr Zr Zr Zr O O O O O O O O Zr Zr Zr Zr O O O O O O O O Zr Zr Zr Zr O O O O O O O O Zr Zr Zr Zr O O O O Al Al Al Al Al Al Al Al Al Al Al Al Al Al Al Al Al Al Al Al Al Al Al Al Al Al Al Al Al Al Al Al Al Al Al Al Al Al Al Al Al Al Al Al Al Al Al Al Al Al Al Al Al Al Al Al Al Al Al Al Al Al Al Al Al Al Al Al Al Al Al Al", "substrate_atoms": 168, "positions_from_the_learned_potential_A": [[-4.32, 8.19, 7.06], [-7.26, 8.88, 7.32], [-2.03, 6.33, 7.37], [1.49, 5.47, 7.57], [3.32, 6.47, 8.0], [-7.61, 6.9, 8.07], [-5.36, 9.42, 8.25], [1.76, 3.42, 8.33], [-6.76, 11.07, 8.66], [-0.31, 3.42, 8.71], [-5.66, 7.64, 9.18], [-8.63, 8.32, 9.32], [-0.54, 5.91, 9.85], [3.84, 6.56, 10.05], [1.68, 4.11, 10.28], [-5.33, 9.89, 10.47], [-0.35, 4.11, 10.79], [-6.85, 11.35, 10.91], [-8.92, 7.32, 11.08], [-5.02, 7.77, 11.19], [-0.0, 2.0, 11.52], [-7.02, 7.74, 11.71], [-1.9, 5.33, 11.91], [2.57, 6.01, 12.17], [-7.33, 10.33, 12.64], [0.25, 4.26, 12.89], [-5.08, 8.65, 13.13], [-8.98, 7.6, 13.31], [-7.07, 8.57, 13.67], [-0.05, 2.28, 13.75], [2.12, 5.0, 13.91], [-1.3, 5.48, 13.99], [0.6, 6.45, 14.36], [-6.41, 12.17, 14.53], [1.82, 3.02, 14.77], [-1.04, 3.73, 15.02], [-0.5, 1.24, 15.48], [-6.47, 8.72, 15.73], [-1.36, 6.34, 15.97], [2.07, 5.28, 16.15], [-6.47, 13.03, 16.51], [0.55, 6.74, 16.59], [-4.6, 9.45, 16.75], [-8.03, 9.93, 16.83], [-6.12, 10.91, 17.2], [0.43, 3.08, 17.37], [-4.91, 7.48, 17.61], [-7.77, 8.18, 17.86], [0.11, 5.7, 18.32], [-2.76, 6.4, 18.57], [2.35, 4.03, 18.81], [-4.66, 9.74, 18.99], [0.37, 3.95, 19.35], [-6.17, 11.2, 19.43], [-8.21, 7.14, 19.59], [-4.31, 7.62, 19.67], [0.72, 1.83, 20.04], [-6.3, 7.54, 20.21], [-1.19, 5.16, 20.45], [3.28, 5.87, 20.7], [-6.63, 10.15, 21.19], [0.95, 4.07, 21.45], [-4.37, 8.48, 21.67], [-8.27, 7.41, 21.85], [-6.36, 8.39, 22.17], [0.66, 2.08, 22.26], [2.85, 4.83, 22.4], [-0.6, 5.31, 22.47], [1.3, 6.28, 22.86], [-5.69, 12.02, 23.07], [-7.93, 9.59, 23.3], [-0.26, 3.58, 23.6], [0.11, 1.01, 23.97], [-5.74, 8.49, 24.23], [-0.65, 6.19, 24.53], [2.72, 5.1, 24.65], [-2.65, 6.09, 25.03], [1.28, 6.54, 25.04], [-0.72, 2.52, 25.23], [-7.28, 9.77, 25.28], [-5.44, 10.71, 25.45], [1.18, 2.39, 26.06], [-4.1, 7.32, 26.12], [-6.73, 8.22, 26.5], [-1.21, 1.42, 7.06], [0.07, 8.88, 7.32], [-9.36, 6.33, 7.37], [-5.83, 5.47, 7.57], [-4.01, 6.47, 8.0], [-0.28, 6.9, 8.07], [-2.24, 2.65, 8.25], [-1.36, 10.19, 8.33], [-3.65, 4.3, 8.66], [-3.43, 10.19, 8.71], [1.67, 7.64, 9.18], [-1.3, 8.32, 9.32], [-7.87, 5.91, 9.85], [-3.48, 6.56, 10.05], [-5.65, 4.11, 10.28], [-2.21, 3.12, 10.47], [-3.47, 10.88, 10.79], [-3.73, 4.58, 10.91], [-1.59, 7.32, 11.08], [2.31, 7.77, 11.19], [-3.12, 8.77, 11.52], [0.31, 7.74, 11.71], [-5.02, 12.1, 11.91], [-4.76, 6.01, 12.17], [-4.21, 3.56, 12.64], [-2.87, 11.03, 12.89], [-1.97, 1.88, 13.13], [-1.65, 7.6, 13.31], [0.25, 8.57, 13.67], [-3.17, 9.05, 13.75], [-5.21, 5.0, 13.91], [-4.42, 12.25, 13.99], [-6.72, 6.45, 14.36], [-3.29, 5.4, 14.53], [-1.3, 9.79, 14.77], [-4.16, 10.49, 15.02], [-3.61, 8.01, 15.48], [0.85, 8.72, 15.73], [-8.69, 6.34, 15.97], [-5.26, 5.28, 16.15], [-3.35, 6.26, 16.51], [-6.78, 6.74, 16.59], [-1.49, 2.68, 16.75], [-0.7, 9.93, 16.83], [-3.0, 4.14, 17.2], [-2.69, 9.85, 17.37], [2.42, 7.48, 17.61], [-0.44, 8.18, 17.86], [-7.22, 5.7, 18.32], [-5.87, 13.17, 18.57], [-4.97, 4.03, 18.81], [-1.54, 2.97, 18.99], [-2.75, 10.72, 19.35], [-3.06, 4.43, 19.43], [-0.88, 7.14, 19.59], [-1.19, 0.85, 19.67], [-2.4, 8.6, 20.04], [1.03, 7.54, 20.21], [-4.3, 11.93, 20.45], [-4.05, 5.87, 20.7], [-3.52, 3.39, 21.17], [-2.15, 10.86, 21.43], [-1.26, 1.75, 21.66], [-0.95, 7.4, 21.85], [0.96, 8.41, 22.15], [-2.46, 8.88, 22.26], [-4.52, 4.84, 22.41], [-7.93, 5.31, 22.5], [-6.03, 6.26, 22.89], [-2.57, 5.16, 23.1], [-0.6, 9.62, 23.26], [-3.38, 10.35, 23.57], [-2.89, 7.84, 24.0], [-2.68, 1.75, 24.24], [-7.97, 6.21, 24.63], [-4.59, 5.09, 24.72], [-5.77, 12.81, 25.11], [-6.04, 6.62, 25.15], [-3.88, 9.32, 25.27], [-4.18, 2.98, 25.23], [-2.35, 3.9, 25.79], [-1.86, 9.62, 26.0], [2.99, 7.38, 26.14], [0.49, 7.98, 26.54], [-4.46, 5.13, 37.74], [-2.72, 4.0, 35.74], [-4.45, 5.13, 33.77], [-2.7, 3.97, 31.76], [-4.44, 5.11, 29.85], [-2.76, 4.17, 27.66], [-5.15, 7.95, 37.74], [-3.41, 6.82, 35.74], [-5.14, 7.95, 33.77], [-3.36, 6.8, 31.79], [-5.1, 7.83, 29.9], [-3.47, 6.83, 27.81], [-2.35, 8.51, 37.74], [-0.61, 7.39, 35.74], [-2.35, 8.52, 33.77], [-0.59, 7.39, 31.76], [-2.3, 8.45, 29.75], [-0.76, 7.21, 27.71], [-3.04, 11.34, 37.74], [-1.3, 10.21, 35.74], [-3.04, 11.34, 33.77], [-1.27, 10.16, 31.79], [-3.04, 11.34, 30.06], [-1.47, 10.23, 27.73], [-7.94, 7.39, 37.74], [-6.2, 6.26, 35.74], [-7.94, 7.39, 33.77], [-6.17, 6.27, 31.87], [-7.95, 7.36, 29.92], [-6.33, 6.02, 28.09], [1.82, 3.44, 37.74], [-6.89, 9.08, 35.74], [1.82, 3.44, 33.77], [-6.88, 9.09, 31.8], [1.78, 3.48, 29.85], [-6.74, 8.98, 28.15], [-5.83, 10.77, 37.74], [-4.09, 9.65, 35.74], [-5.83, 10.77, 33.77], [-4.09, 9.59, 31.82], [-5.87, 10.88, 29.99], [-4.15, 9.81, 28.25], [3.92, 6.82, 37.74], [-4.78, 12.47, 35.74], [3.92, 6.82, 33.77], [-4.79, 12.49, 31.87], [3.87, 6.87, 29.81], [-4.87, 12.58, 28.0], [-0.98, 2.87, 37.74], [0.76, 1.75, 35.74], [-0.97, 2.88, 33.77], [0.74, 1.77, 31.76], [-0.99, 2.9, 29.55], [0.95, 1.81, 27.82], [-1.67, 5.69, 37.74], [0.08, 4.57, 35.74], [-1.66, 5.7, 33.77], [0.06, 4.56, 31.77], [-1.64, 5.62, 29.82], [0.22, 4.71, 27.77], [1.13, 6.26, 37.74], [2.87, 5.13, 35.74], [1.13, 6.26, 33.77], [2.83, 5.19, 31.81], [1.12, 6.31, 29.78], [2.95, 4.93, 27.89], [0.44, 9.08, 37.74], [2.18, 7.95, 35.74], [0.44, 9.08, 33.77], [2.18, 8.01, 31.74], [0.42, 9.11, 29.69], [2.1, 7.87, 27.75]], "relaxed_positions_A": [[-4.32, 8.19, 7.06], [-7.26, 8.88, 7.32], [-2.03, 6.33, 7.37], [1.49, 5.47, 7.57], [3.32, 6.47, 8.0], [-7.61, 6.9, 8.07], [-5.36, 9.42, 8.25], [1.76, 3.42, 8.33], [-6.76, 11.07, 8.66], [-0.31, 3.42, 8.71], [-5.66, 7.64, 9.18], [-8.63, 8.32, 9.32], [-0.54, 5.91, 9.85], [3.84, 6.56, 10.05], [1.68, 4.11, 10.28], [-5.33, 9.89, 10.47], [-0.35, 4.11, 10.79], [-6.85, 11.35, 10.91], [-8.92, 7.32, 11.08], [-5.02, 7.77, 11.19], [-0.0, 2.0, 11.52], [-7.02, 7.74, 11.71], [-1.9, 5.33, 11.91], [2.57, 6.01, 12.17], [-7.33, 10.33, 12.64], [0.25, 4.26, 12.89], [-5.08, 8.65, 13.13], [-8.98, 7.6, 13.31], [-7.07, 8.57, 13.67], [-0.05, 2.28, 13.75], [2.12, 5.0, 13.91], [-1.3, 5.48, 13.99], [0.6, 6.45, 14.36], [-6.41, 12.17, 14.53], [1.82, 3.02, 14.77], [-1.04, 3.73, 15.02], [-0.5, 1.24, 15.48], [-6.47, 8.72, 15.73], [-1.36, 6.34, 15.97], [2.07, 5.28, 16.15], [-6.47, 13.03, 16.51], [0.55, 6.74, 16.59], [-4.6, 9.45, 16.75], [-8.03, 9.93, 16.83], [-6.12, 10.91, 17.2], [0.43, 3.08, 17.37], [-4.91, 7.48, 17.61], [-7.77, 8.18, 17.86], [0.11, 5.7, 18.32], [-2.76, 6.4, 18.57], [2.35, 4.03, 18.81], [-4.66, 9.74, 18.99], [0.37, 3.95, 19.35], [-6.17, 11.2, 19.43], [-8.21, 7.14, 19.59], [-4.31, 7.62, 19.67], [0.72, 1.83, 20.04], [-6.3, 7.54, 20.21], [-1.19, 5.16, 20.45], [3.28, 5.87, 20.7], [-6.62, 10.15, 21.15], [0.95, 4.08, 21.42], [-4.37, 8.5, 21.64], [-8.27, 7.42, 21.83], [-6.36, 8.38, 22.19], [0.66, 2.08, 22.29], [2.85, 4.82, 22.41], [-0.6, 5.3, 22.49], [1.32, 6.29, 22.84], [-5.69, 12.02, 23.05], [-7.9, 9.6, 23.28], [-0.22, 3.59, 23.62], [0.1, 1.01, 23.95], [-5.75, 8.48, 24.23], [-0.65, 6.21, 24.49], [2.72, 5.08, 24.63], [-2.64, 6.08, 25.03], [1.28, 6.54, 25.02], [-0.72, 2.51, 25.26], [-7.29, 9.77, 25.3], [-5.43, 10.73, 25.42], [1.2, 2.29, 26.04], [-4.09, 7.28, 26.11], [-6.7, 8.22, 26.5], [-1.21, 1.42, 7.06], [0.07, 8.88, 7.32], [-9.36, 6.33, 7.37], [-5.83, 5.47, 7.57], [-4.01, 6.47, 8.0], [-0.28, 6.9, 8.07], [-2.24, 2.65, 8.25], [-1.36, 10.19, 8.33], [-3.65, 4.3, 8.66], [-3.43, 10.19, 8.71], [1.67, 7.64, 9.18], [-1.3, 8.32, 9.32], [-7.87, 5.91, 9.85], [-3.48, 6.56, 10.05], [-5.65, 4.11, 10.28], [-2.21, 3.12, 10.47], [-3.47, 10.88, 10.79], [-3.73, 4.58, 10.91], [-1.59, 7.32, 11.08], [2.31, 7.77, 11.19], [-3.12, 8.77, 11.52], [0.31, 7.74, 11.71], [-5.02, 12.1, 11.91], [-4.76, 6.01, 12.17], [-4.21, 3.56, 12.64], [-2.87, 11.03, 12.89], [-1.97, 1.88, 13.13], [-1.65, 7.6, 13.31], [0.25, 8.57, 13.67], [-3.17, 9.05, 13.75], [-5.21, 5.0, 13.91], [-4.42, 12.25, 13.99], [-6.72, 6.45, 14.36], [-3.29, 5.4, 14.53], [-1.3, 9.79, 14.77], [-4.16, 10.49, 15.02], [-3.61, 8.01, 15.48], [0.85, 8.72, 15.73], [-8.69, 6.34, 15.97], [-5.26, 5.28, 16.15], [-3.35, 6.26, 16.51], [-6.78, 6.74, 16.59], [-1.49, 2.68, 16.75], [-0.7, 9.93, 16.83], [-3.0, 4.14, 17.2], [-2.69, 9.85, 17.37], [2.42, 7.48, 17.61], [-0.44, 8.18, 17.86], [-7.22, 5.7, 18.32], [-5.87, 13.17, 18.57], [-4.97, 4.03, 18.81], [-1.54, 2.97, 18.99], [-2.75, 10.72, 19.35], [-3.06, 4.43, 19.43], [-0.88, 7.14, 19.59], [-1.19, 0.85, 19.67], [-2.4, 8.6, 20.04], [1.03, 7.54, 20.21], [-4.3, 11.93, 20.45], [-4.05, 5.87, 20.7], [-3.53, 3.39, 21.14], [-2.16, 10.86, 21.41], [-1.27, 1.77, 21.63], [-0.95, 7.41, 21.82], [0.96, 8.41, 22.16], [-2.46, 8.88, 22.28], [-4.52, 4.83, 22.42], [-7.93, 5.31, 22.53], [-6.02, 6.28, 22.87], [-2.57, 5.15, 23.07], [-0.59, 9.62, 23.25], [-3.35, 10.36, 23.58], [-2.89, 7.84, 23.98], [-2.68, 1.75, 24.23], [-7.96, 6.22, 24.6], [-4.58, 5.09, 24.67], [-5.77, 12.81, 25.13], [-6.04, 6.61, 25.17], [-3.88, 9.32, 25.29], [-4.17, 2.97, 25.26], [-2.35, 3.93, 25.75], [-1.87, 9.65, 25.99], [2.98, 7.34, 26.13], [0.48, 7.94, 26.52], [-4.46, 5.11, 37.81], [-2.72, 3.99, 35.82], [-4.46, 5.11, 33.84], [-2.69, 3.96, 31.83], [-4.42, 5.05, 29.87], [-2.74, 4.14, 27.66], [-5.15, 7.93, 37.81], [-3.41, 6.81, 35.82], [-5.15, 7.93, 33.84], [-3.37, 6.78, 31.84], [-5.09, 7.83, 29.93], [-3.47, 6.86, 27.82], [-2.36, 8.5, 37.81], [-0.62, 7.37, 35.82], [-2.35, 8.5, 33.84], [-0.59, 7.37, 31.78], [-2.29, 8.42, 29.78], [-0.73, 7.24, 27.77], [-3.05, 11.32, 37.81], [-1.3, 10.19, 35.82], [-3.04, 11.32, 33.84], [-1.27, 10.13, 31.83], [-3.02, 11.28, 30.05], [-1.43, 10.22, 27.75], [-7.94, 7.37, 37.81], [-6.2, 6.24, 35.82], [-7.94, 7.37, 33.84], [-6.17, 6.23, 31.89], [-7.96, 7.36, 29.93], [-6.28, 6.03, 28.13], [1.81, 3.42, 37.81], [-6.89, 9.06, 35.82], [1.82, 3.42, 33.84], [-6.89, 9.06, 31.83], [1.77, 3.45, 29.87], [-6.73, 8.95, 28.15], [-5.84, 10.75, 37.81], [-4.1, 9.63, 35.82], [-5.83, 10.75, 33.84], [-4.08, 9.56, 31.88], [-5.86, 10.82, 30.01], [-4.13, 9.75, 28.24], [3.92, 6.8, 37.81], [-4.78, 12.45, 35.82], [3.92, 6.81, 33.84], [-4.8, 12.47, 31.9], [3.89, 6.88, 29.81], [-4.83, 12.56, 28.01], [-0.98, 2.86, 37.81], [0.76, 1.73, 35.82], [-0.98, 2.86, 33.84], [0.72, 1.76, 31.81], [-1.01, 2.87, 29.57], [0.93, 1.83, 27.81], [-1.67, 5.68, 37.81], [0.07, 4.55, 35.82], [-1.67, 5.68, 33.84], [0.06, 4.55, 31.8], [-1.64, 5.62, 29.82], [0.2, 4.68, 27.8], [1.12, 6.24, 37.81], [2.86, 5.11, 35.82], [1.13, 6.24, 33.84], [2.83, 5.17, 31.85], [1.13, 6.3, 29.77], [2.98, 4.85, 27.94], [0.44, 9.06, 37.81], [2.18, 7.93, 35.82], [0.44, 9.06, 33.84], [2.17, 7.99, 31.77], [0.43, 9.09, 29.72], [2.14, 7.86, 27.74]], "largest_force_eV_per_A": 0.029}, "notes_on_the_results": {"known_limit": "Against measurements of liquid metals on crystals with a gap, this method's works of separation did worse than predicting no change. They are those of ideal, clean faces, and can be many times the measured ones, above all on diamond, SiC and nitrides. "}, "run_times": ["structure search with the learned potential PET-MAD and D3 (240 atoms): 440 s on 16 vCPUs (AMD EPYC).", "r²SCAN+rVV10 potentials and edges of a bulk crystal in our DFT code (12 atoms): 6 s on 16 vCPUs (AMD EPYC).", "HSE06 band edges of a bulk crystal in our DFT code (12 atoms): 7 s on 16 vCPUs (AMD EPYC).", "r²SCAN+rVV10 relaxation of a slab in our DFT code, 3 runs (72 to 240 atoms): 19 to 319 s each on 16 vCPUs (AMD EPYC).", "r²SCAN+rVV10 single point of a slab in our DFT code (240 atoms): 190 s on 60 vCPUs (AMD EPYC).", "r²SCAN+rVV10 single point of a slab in our DFT code, 2 runs (72 to 168 atoms): 37 to 417 s each on 16 vCPUs (AMD EPYC, Intel Xeon)."]}